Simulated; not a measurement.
{"material": "amorphous Al₄₂Si₄₁Ta₁₇ oxide", "family": "silicate, aluminate and oxynitride glasses", "design": {"Al": 42, "Mg": 0, "Sr": 0, "La": 0, "Y": 0, "Sc": 0, "Ta": 17, "Ti": 0, "nitrogen": 0}, "nominal_atomic_percent": {"Al": 14.61, "Si": 14.26, "Ta": 5.91, "O": 65.22}, "method": "One small cell of this glass, which a learned potential quenched from the melt. r²SCAN in the DFT code relaxed the atoms without spin, in a cell whose volume the potential had set, and HSE06 was run on the result. A gap lies between a cell's highest filled and lowest empty levels at Γ, so tail and defect states count. The formation energy is from the elements' crystals and O₂ and N₂ molecules, with no correction. The quench is many orders of magnitude faster than any real melt's, and the glass has no hydrogen or pores, so a deposited film may be denser or lighter. This composition may crystallise or unmix when it is really melted.", "check_against_measurements": "None of these values has been checked against measurements.", "atoms_in_the_cell": {"Al": 11, "O": 51, "Si": 11, "Ta": 5}, "shows_crystalline_order": false, "formation_energy_ev_per_atom": -2.99, "r2scan_gap_ev": 3.625, "hse06_gap_ev": 4.791, "relaxation": {"converged": true, "steps": 6, "energy_change_ev": -0.16, "largest_force_left_ev_per_angstrom": 0.06}, "structure_from_the_learned_potential": {"cubic_cell_side_angstrom": 10.372, "positions_angstrom": {"Al": [[4.518, 4.032, 9.361], [4.706, 1.403, 9.472], [0.848, 10.004, 2.247], [0.649, 2.689, 3.126], [8.592, 0.729, 2.193], [5.1, 7.43, 5.286], [1.81, 9.038, 4.778], [3.289, 0.919, 4.2], [6.442, 0.945, 4.017], [5.494, 8.835, 0.208], [4.095, 9.779, 7.075]], "O": [[5.027, 0.821, 7.743], [10.098, 3.415, 4.381], [0.665, 3.843, 1.799], [2.955, 7.651, 4.735], [9.427, 4.49, 6.765], [6.47, 2.951, 6.864], [9.401, 2.643, 8.797], [7.661, 5.895, 8.409], [9.475, 1.842, 6.361], [3.514, 2.628, 9.332], [0.584, 8.07, 8.625], [2.081, 5.036, 4.491], [0.571, 8.46, 3.426], [3.11, 9.253, 8.419], [6.61, 4.174, 4.526], [3.152, 10.238, 5.661], [10.197, 5.299, 9.72], [3.208, 6.273, 2.411], [7.952, 1.575, 0.803], [5.965, 2.802, 9.736], [5.684, 8.284, 3.944], [5.009, 0.093, 0.115], [7.784, 2.054, 3.477], [4.506, 5.812, 4.747], [9.937, 6.758, 1.686], [6.338, 3.451, 1.899], [4.833, 1.324, 3.669], [8.24, 7.744, 3.439], [8.109, 4.13, 0.126], [3.932, 3.437, 5.689], [6.595, 0.536, 5.673], [1.549, 9.599, 0.681], [3.992, 7.885, 0.369], [5.223, 8.452, 6.722], [2.224, 2.436, 4.035], [8.476, 4.597, 2.668], [2.028, 6.59, 0.032], [8.67, 8.333, 7.269], [10.076, 0.039, 8.158], [6.357, 6.351, 6.18], [10.336, 1.203, 2.52], [7.274, 10.119, 3.019], [4.335, 5.19, 0.252], [4.882, 4.874, 7.853], [1.361, 3.313, 6.392], [6.321, 8.271, 9.136], [6.524, 8.179, 1.423], [0.65, 8.956, 6.086], [2.17, 10.227, 3.402], [9.437, 9.447, 1.775], [7.618, 0.907, 8.048]], "Si": [[6.873, 8.512, 2.928], [9.598, 8.039, 2.621], [10.211, 8.935, 7.454], [2.417, 3.605, 5.213], [7.075, 2.886, 0.558], [10.145, 3.26, 5.954], [9.173, 1.326, 7.877], [7.312, 3.613, 3.213], [3.097, 6.2, 4.004], [6.445, 1.337, 7.03], [3.456, 6.378, 0.81]], "Ta": [[7.005, 7.534, 7.626], [8.962, 4.527, 8.616], [9.685, 4.955, 1.248], [2.092, 8.421, 9.75], [5.5, 4.453, 6.116]]}}, "structure_relaxed_by_dft": {"cubic_cell_side_angstrom": 10.372, "positions_angstrom": {"Al": [[4.464, 4.014, 9.377], [4.688, 1.409, 9.508], [0.836, 9.978, 2.24], [0.635, 2.683, 3.12], [8.578, 0.725, 2.181], [5.139, 7.437, 5.327], [1.815, 9.032, 4.785], [3.304, 0.886, 4.16], [6.409, 0.952, 3.984], [5.495, 8.85, 0.223], [4.106, 9.8, 7.088]], "O": [[5.033, 0.84, 7.768], [10.101, 3.41, 4.386], [0.642, 3.864, 1.8], [2.936, 7.64, 4.765], [9.477, 4.463, 6.809], [6.478, 2.974, 6.887], [9.349, 2.63, 8.796], [7.661, 5.917, 8.419], [9.533, 1.839, 6.371], [3.476, 2.609, 9.375], [0.59, 8.064, 8.61], [2.126, 5.014, 4.427], [0.545, 8.442, 3.419], [3.116, 9.273, 8.435], [6.604, 4.143, 4.516], [3.181, 10.231, 5.647], [10.218, 5.235, 9.689], [3.278, 6.333, 2.428], [7.929, 1.576, 0.799], [5.948, 2.825, 9.744], [5.676, 8.319, 3.987], [5.051, 0.116, 0.153], [7.776, 2.042, 3.466], [4.518, 5.834, 4.798], [9.897, 6.755, 1.68], [6.339, 3.461, 1.895], [4.816, 1.292, 3.557], [8.214, 7.737, 3.44], [8.112, 4.14, 0.129], [3.971, 3.436, 5.644], [6.513, 0.577, 5.65], [1.557, 9.59, 0.669], [3.988, 7.892, 0.314], [5.266, 8.464, 6.762], [2.22, 2.413, 4.01], [8.502, 4.562, 2.658], [2.008, 6.616, 0.092], [8.668, 8.351, 7.243], [10.079, 0.037, 8.181], [6.389, 6.351, 6.19], [10.332, 1.186, 2.518], [7.267, 10.115, 3.011], [4.309, 5.194, 0.252], [4.841, 4.833, 7.85], [1.408, 3.331, 6.358], [6.388, 8.301, 9.164], [6.482, 8.156, 1.459], [0.647, 8.995, 6.092], [2.16, 10.194, 3.396], [9.426, 9.434, 1.762], [7.625, 0.869, 7.984]], "Si": [[6.851, 8.515, 2.95], [9.568, 8.037, 2.627], [10.217, 8.947, 7.458], [2.452, 3.595, 5.16], [7.056, 2.889, 0.556], [10.187, 3.263, 5.957], [9.172, 1.317, 7.868], [7.303, 3.597, 3.208], [3.13, 6.215, 4.016], [6.425, 1.354, 7.02], [3.462, 6.4, 0.813]], "Ta": [[7.021, 7.549, 7.658], [8.94, 4.508, 8.628], [9.669, 4.959, 1.236], [2.086, 8.419, 9.745], [5.511, 4.483, 6.128]]}}, "run_times": ["a learned potential's quench at 7 K/ps in LAMMPS, 4 melts to a run, 4 runs (399 to 400 atoms): 3,252 to 3,328 s each on 4 vCPUs (AMD EPYC).", "a learned potential's quench of 6 small cells in LAMMPS (78 atoms): 196 s on 4 vCPUs (AMD EPYC).", "r²SCAN relaxation, 6 runs (77 to 80 atoms): 27 to 79 s each on 16 vCPUs (Intel Xeon).", "r²SCAN single point, 6 runs (77 to 80 atoms): 9 to 16 s each on 16 vCPUs (Intel Xeon).", "HSE06 single point, 6 runs (77 to 80 atoms): 23 to 40 s each on 16 vCPUs (Intel Xeon)."]}